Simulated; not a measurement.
{"formula": "Pt3Ga2S2", "space_group": "R-3m", "property": "orbital make-up of the electronic states", "method": {"name": "r²SCAN, with Löwdin's projections of the states", "program": "our DFT code", "known_error": "In our tests on 61 crystals, our DFT code and VASP agreed within 0.05 eV on a centre and 1 point on a share nine times in ten, but another choice of orbitals often changes a share by 10 to 60% of itself, and typically moves a centre by 0.1 eV, or by 0.3 for an early metal's d and 0.7 for a metal's p."}, "notes": ["Our DFT code projects the states on free atoms' orbitals, made orthogonal by Löwdin's method, and our own script averages over energy, so counts and shares are approximate.", "A shell's centre is the mean energy of the middle 80% of its filled states, over all its element's atoms, and its marks are the means around their 10% and 90% points. Its count includes its share of the bonds, so a formally empty shell has one too.", "Energies are from the Fermi level, and states are counted down to −12 eV, or −17 for Ga 4s, Ga 4p and S 3p. A shell may have gaps between its marks, so its centre is a mean and needn't be a level. Weight in a distant band can pull a mark far out, and the centre too.", "Densities of states are of both spins, and are converged to about 5%, except beside narrow peaks and in dips. Those at the Fermi level are averaged over about 0.1 eV, so beside a steep edge they take in its tail.", "The rest of the states lies in shells that aren't named, such as most elements' outer s, or in no orbital, as between the atoms. Most metals' empty p shells aren't projected on, so their neighbours' counts and shares take in part of that weight.", "These states are calculated without spin–orbit coupling, which would split Pt 5d."], "values": {"filled_shells": {"Pt 5d": {"electrons_per_atom": 8.8, "centre_eV": -4.04, "lower_mark_eV": -6.7, "upper_mark_eV": -1.8}, "Ga 4s": {"electrons_per_atom": 1.4, "centre_eV": -6.31, "lower_mark_eV": -8.9, "upper_mark_eV": -0.9}, "Ga 4p": {"electrons_per_atom": 1.9, "centre_eV": -4.49, "lower_mark_eV": null, "upper_mark_eV": -1.1}, "S 3p": {"electrons_per_atom": 4.3, "centre_eV": -5.11, "lower_mark_eV": -8.2, "upper_mark_eV": -1.6}}, "states_at_the_fermi_level_per_eV_per_atom": 0.32, "mean_states_per_eV_per_atom_in_ranges_from_the_fermi_level": {"−1.5 to 0 eV": 0.33, "−0.3 to 0 eV": 0.41, "0 to 0.3 eV": 0.59, "0 to 1.5 eV": 0.31}, "shares_at_the_fermi_level_percent": {"Pt 5d": 44, "S 3p": 21, "Ga 4s": 16, "Ga 4p": 12, "the rest": 6}, "states_at_the_fermi_level_per_eV_per_atom_of_its_element": {"Pt 5d": 0.33, "Ga 4s": 0.18, "Ga 4p": 0.14, "S 3p": 0.24}}, "structure": {"cell": {"a": 5.74, "c": 12.737}, "sites": [["Pt", "9d", 0.5, 0, 0.5], ["Ga", "3a", 0, 0, 0], ["Ga", "3b", 0, 0, 0.5], ["S", "6c", 0, 0, 0.2941]], "relaxed_in": "r²SCAN", "starting_structure": "a guess, made by putting other elements into a known structure and scaling its cell"}, "ground_state": {"method": "r²SCAN", "program": "our DFT code", "energy_above_hull_meV_per_atom": 284, "magnetic_order": "none"}, "notes_on_the_results": {"notes": ["Part of Ga 4p lies far down, among the s bands, which pull its lower mark down to −10.3 eV, so that isn't given as a value.", "Within 1.5 eV of the Fermi level the density of states, per eV and atom and averaged over about 0.1 eV, is highest (0.87) at +0.30 eV. It stays above half of that from +0.08 to +0.42 eV. Within 1.5 eV of the Fermi level it is lowest (0.11) at −0.80 eV."]}, "run_times": {"this_property": ["Our DFT code, r²SCAN single point with density of states (7 atoms, 8×8×8 k-mesh, 14×14×14 k-mesh for the density of states): 12 s on 16 vCPUs (AMD EPYC)."]}}